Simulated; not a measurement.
{"series": "Core-level shifts of the host's atoms around a guest on a site of As next to Te on a site of As in zinc-blende GaAs", "what_changes": "the guest and the charge, and with them at times the shape or the kind of site", "about": "These values are gathered from the members' own records, and the series may have further members that aren't given here. A pair of members is compared in the methods that have both. The methods disagree on it if two put it in opposite orders, each by more than any stated margin, and it's otherwise too close to tell if one is within that margin. Signs are counted likewise. A percentage is null where the mean size is within the margin. Agreement between methods doesn't show that they're right.", "quantities": [{"quantity": "the Ga 2p shift of the defect's own Ga, or else of the one whose bonds it changes most, or if our count of bonds finds none, of the one within 5.5 Å that has the largest initial-state shift, against its own site in the perfect crystal (or, if it's on none, the mean of the sites), in eV", "methods_and_checks": ["Each is a ΔSCF shift in VASP, with a whole core hole, on r²SCAN's structure in a cell of 216 sites, and is positive for a higher binding energy. A small v is a vacancy. This method missed its lab check: r²SCAN's shifts of hosts' atoms were a mean 56% off those measured for the same bonds at surfaces, at interfaces and in films, mostly too large at charged defects and too small at neutral ones, and its shifts of guests were 89% off. That of Si–H in silicon had the wrong sign, and no metal's line was checked. With one k-point, atoms that should be alike beside a deep defect in silicon can differ in their places and shifts, and the most shifted of them is the one given. This host's narrow gap probably gives it the same error."], "members": [{"member": "C_As–Te_As(0)", "note": "The Ga is on or near a site of its own, 2.0 Å from the nearest part of the defect, and has 1 C at 2.02 Å, 2 As at 2.49 Å and 1 Te at 2.76 Å.", "r²SCAN": 0.14, "HSE06": 0.15, "PBEsol": 0.12}, {"member": "N_As–Te_As(+1)", "note": "The Ga is on or near a site of its own, 2.0 Å from the nearest part of the defect, and has 1 N at 2.03 Å, 2 As at 2.48 Å and 1 Te at 2.74 Å.", "r²SCAN": 0.75, "HSE06": 0.79, "PBEsol": 0.67}, {"member": "Si_As–Te_As(0)", "note": "The Ga is on or near a site of its own, 2.4 Å from the nearest part of the defect, and has 1 Si at 2.36 Å, 2 As at 2.44 Å and 1 Te at 2.71 Å.", "r²SCAN": -0.14, "HSE06": -0.14, "PBEsol": -0.12}], "agreement": {"margin": 0.1, "all methods": {"on_each_member's_sign": {"agree": 3, "disagree": 0}, "on_each_pair's_order": {"agree": 3, "disagree": 0}}, "HSE06 against r²SCAN": {"on_each_member's_sign": {"agree": 3, "disagree": 0}, "on_each_pair's_order": {"agree": 3, "disagree": 0}, "mean_difference": 0.0167, "mean_absolute_difference_as_percent_of_the_mean_size": 4.9, "mean_absolute_difference_in_changes_between_members_as_percent_of_their_mean_size": 4.5}, "PBEsol against r²SCAN": {"on_each_member's_sign": {"agree": 3, "disagree": 0}, "on_each_pair's_order": {"agree": 3, "disagree": 0}, "mean_difference": -0.0267, "mean_absolute_difference_as_percent_of_the_mean_size": 11.7, "mean_absolute_difference_in_changes_between_members_as_percent_of_their_mean_size": 11.2}}}]}